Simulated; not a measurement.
{"reaction": "MoOCl4 + Si(OH)(CH3)(OSiH3)2 → MoO(OSi(CH3)(OSiH3)2)Cl3 + HCl", "site": "Si(OH)(CH3)(OSiH3)2 stands for a silanol beside a methyl. The surface is a low-k SiOCH.", "what": "Exchange. It breaks Mo–Cl and H–O, and makes Mo–O and H–Cl.", "about": "In area-selective deposition, unwanted growth often starts at a few sites or flaws of the surface that should stay bare. This is one first reaction at such a site, of a precursor, a fragment of one, an inhibitor, a co-reactant or a by-product. The second reactant is a small molecule that stands for one site of a surface, and its other groups only cap the bonds that would go on into the solid. It's free in the gas, so it lacks the solid's stiffness, crowding and neighbouring sites, and a cap that bends round and binds can set a value or a trend. Each molecule is taken as a monomer, though some dimerise, as many of Al's do. The entropies and rates are those of two free molecules, so they don't give a chance of sticking to a surface. The reaction was listed by rule, so the same pair may react faster in another way, and its molecules may never have been made. A complex may be held by a cap, and needn't be the lowest. Formulas show which atoms were joined at the start, and no multiple bonds.", "method": {"program": "PySCF 2.15.1, in Gaussian basis sets with density fitting. Elements beyond Kr have scalar-relativistic core potentials, and lighter ones no relativity.", "search": "The learned potential OrbMol-v2 searched each molecule's shapes, conformers and spins. It sought the path from random guesses with the bonds half made, and by drawing the free molecules together, and followed each saddle down on both sides. Isomers of one complex are taken to interconvert freely.", "structures": "The lowest few forms of each molecule and the lowest path's saddles were relaxed in ωB97X-D3(BJ), in def2-TZVP with def2-SVP on C and H. So were that path's intermediates, and the reactants' complex and the deepest one where the potential binds them by over 34 kJ/mol, in one whole spin. That functional also gave the harmonic vibrations (by finite differences), the dipoles, the Mayer bond orders and the Hirshfeld charges, whose free atoms are spherical, spin-restricted Hartree–Fock ones.", "energies": "Single points on those structures in def2-TZVPD, with no counterpoise correction. ωB97M-V is the main method, and each molecule has the spin that is lowest in it. Open shells are unrestricted, and so is a singlet saddle, pair's complex or molecule with a partly filled d shell, where ωB97X-D3(BJ) finds that lower. Those states were tested for stability only in that functional, from which the others start. The d⁰ molecules of Cr, Ru and Os were tested too, unless a doubt says otherwise, but are taken as open shells only where all four functionals prefer that by 8 kJ/mol or more, since exact exchange favours it. Other singlet molecules are restricted and untested. r²SCAN has no exact exchange, and usually puts barriers too low. Spin–orbit coupling is left out, but for the levels of free O, OH and halogen atoms, which are from separate first-order PBE0 runs in our DFT code.", "thermal_terms": "Ideal gases at 1 bar, of rigid rotors with unscaled harmonic vibrations, each in one conformer. The entropy of modes under about 100 cm⁻¹ is damped by Grimme's formula. All the methods share these terms.", "rates": "Transition-state theory from the free reactants over each saddle, with Eckart's tunnelling. That is in series with their meeting, as hard spheres 5 Å across, and with the products' parting, by detailed balance with such a meeting (or for a single product, with its falling apart at kT/h). They're forward rates, in the limit of high pressure, with any complex in a steady state. An error of 10 kJ/mol changes one eightfold at 300 °C. The shared entropies' error can be tenfold too, and isn't in the spread."}, "known_errors": ["Against measurements on small molecules, ωB97M-V missed three of our five marks. Its reaction enthalpies are off by 7 kJ/mol on average (8%) in 27 cases with no transition metal, which passed, and by 20 (24%) in 14 with one, which missed. Its 16 rates of abstraction are off threefold on average, which passed. Its 12 other rates are off twentyfold, and their changes between like cases by 106%, which missed. The worst are its only two of transition metals: Ti(NMe2)4 with NH3 is ten million times too slow, for no known reason, and Fe(CO)4 with H2, which changes spin, 20,000 times too fast. Its 20 activation energies are off by 7 kJ/mol (42%), which missed. In that order CCSD(T), which lacks that Ti case, is off by 6%, 16%, elevenfold, eightfold and 21%. Four more cases have no calculated rate. Nearly all the rates are of silanes and germanes, and none is of Mo, W, Ru, Rh or Ir, nor of an exchange between centres, a silylation, an addition to an oxo or a transfer of O.", "In 47 random cases with a rate, most of them small, a separate search from other random starts gave one over ten times higher in 1 (2%), by 300,000 times, and over ten times lower in 2.", "DFT refines only the potential's lowest saddle for a stage, unless that fails. ", "No site's model was checked against a measurement on a surface. So a small difference between two sites may be chance."], "molecules": {"MoOCl4": {"spin": "singlet", "reacting_bonds": ["Mo–Cl 2.27 Å, order 1.09"], "charges_e": ["Mo +0.82"], "dipole_D": 0.01, "symmetry_number": 4}, "Si(OH)(CH3)(OSiH3)2": {"spin": "singlet", "reacting_bonds": ["H–O 0.96 Å, order 0.93"], "dipole_D": 0.54, "symmetry_number": 1}, "MoO(OSi(CH3)(OSiH3)2)Cl3": {"spin": "singlet", "reacting_bonds": ["Mo–O 1.84 Å, order 1.06"], "charges_e": ["Mo +0.87"], "dipole_D": 4.22, "symmetry_number": 1}, "HCl": {"spin": "singlet", "reacting_bonds": ["H–Cl 1.28 Å, order 0.99"], "dipole_D": 1.26, "symmetry_number": 1}}, "reaction_enthalpy_at_298_K_kJ_mol": {"ωB97M-V": -48.4, "PW6B95-D3(BJ)": -46.7, "PBE0-D3(BJ)": -36.1, "r²SCAN-D4": -33.2, "range": "15.2 kJ/mol, 37% of their mean size", "signs": "agree"}, "of_which_zero_point_kJ_mol": -6.2, "reaction_entropy_at_298_K_J_mol_K": -64.2, "ωB97M-V_reaction_free_energy_at_1_bar_kJ_mol": {"100 °C": -24.5, "200 °C": -18.4, "300 °C": -12.4, "400 °C": -6.5}, "paths": [{"whole_spin": "singlet", "tries": 224, "path": "The lowest found. A lower one may exist.", "stages": [{"saddle_between": "the reactants' complex and the products' complex, by descents on the potential, whose saddle is like this one", "imaginary_mode_cm-1": "880i", "enthalpy_over_the_free_reactants_at_298_K_kJ_mol": {"ωB97M-V": -5.1, "PW6B95-D3(BJ)": -8.0, "PBE0-D3(BJ)": -7.1, "r²SCAN-D4": -8.4, "range": "3.3 kJ/mol, of values near zero", "signs": "agree"}, "of_which_zero_point_kJ_mol": -6.7, "entropy_at_298_K_J_mol_K": -212.0, "parting": ["Mo–Cl 2.75 Å, order 0.53", "H–O 1.22 Å, order 0.38"], "forming": ["Mo–O 2.00 Å, order 0.62", "H–Cl 1.54 Å, order 0.54"], "charge_on_the_first_reactants_atoms_e": 0.04, "structure_Å": "Mo 0.00 0.00 0.00; Cl 1.94 -0.94 0.59; Cl -0.36 -1.70 -1.52; Cl 1.25 1.16 -2.16; Cl 0.52 1.98 0.97; O -1.05 -0.53 1.13; C -3.69 2.35 -1.70; H -3.19 3.12 -2.30; H -3.75 2.71 -0.66; H -4.72 2.22 -2.08; Si -2.77 0.76 -1.78; O -1.21 1.05 -1.20; H -0.26 1.32 -1.90; O -2.63 0.24 -3.30; Si -1.89 -0.63 -4.48; H -2.08 -2.08 -4.24; H -0.45 -0.30 -4.53; H -2.55 -0.26 -5.76; O -3.41 -0.35 -0.80; Si -3.75 -1.96 -0.68; H -3.58 -2.61 -2.00; H -2.84 -2.57 0.32; H -5.15 -2.09 -0.23"}], "lowest_complexes_found": [{"what": "the reactants' complex", "enthalpy_over_the_free_reactants_at_298_K_kJ_mol": {"ωB97M-V": -70.7, "PW6B95-D3(BJ)": -71.8, "PBE0-D3(BJ)": -66.1, "r²SCAN-D4": -62.5, "range": "9.3 kJ/mol, 14% of their mean size", "signs": "agree"}, "entropy_at_298_K_J_mol_K": -190.4, "parting": ["Mo–Cl 2.30 Å, order 1.04", "H–O 0.97 Å, order 0.89"], "forming": ["Mo–O 2.39 Å, order 0.21", "H–Cl 2.62 Å, order 0.00"], "charge_on_the_first_reactants_atoms_e": -0.05}]}], "rates": {"°C": [100, 200, 300, 400], "log10_rate_constant_cm3_per_molecule_and_s": {"ωB97M-V": [-16.8, -16.8, -16.8, -16.7], "PW6B95-D3(BJ)": [-16.4, -16.5, -16.5, -16.5], "PBE0-D3(BJ)": [-16.5, -16.6, -16.6, -16.6], "r²SCAN-D4": [-16.4, -16.4, -16.5, -16.5], "range": [0.4, 0.4, 0.3, 0.2]}, "ωB97M-V_log10_chance_per_collision": [-7.2, -7.2, -7.2, -7.2], "ωB97M-V_limited_at_300_°C_by": "a saddle", "ωB97M-V_tunnelling_factor_at_the_highest_saddle": [1.0, 1.0, 1.0, 1.0]}, "doubts": ["Some of these results are doubtful; see the notes after them."], "notes_on_the_results": {"doubts": ["In the product the new group has bent back and binds the metal again (Mo–O 2.54 Å, order 0.16), which lowers its enthalpy and entropy. A surface may not allow that, unless it's by a neighbouring group of the site itself."]}, "run_times": ["search over shapes, conformers and spins, with the learned potential OrbMol-v2, 4 runs (2 to 21 atoms): 10 to 178 s each on 4 vCPUs (AMD EPYC).", "ωB97X-D3(BJ) relaxations and vibrations, and single points in four functionals, in PySCF, 2 runs (6 to 17 atoms): 326 to 1,464 s each on 8 vCPUs (AMD EPYC).", "ωB97X-D3(BJ) relaxations and vibrations, and single points in four functionals, in PySCF (21 atoms): 5,422 s on 32 vCPUs (AMD EPYC).", "ωB97X-D3(BJ) relaxations and vibrations, and single points in four functionals, in PySCF (2 atoms): 8 s on 4 vCPUs (AMD EPYC).", "search for a reaction's path, with the learned potential OrbMol-v2, 2 runs (23 atoms): 734 to 926 s each on 16 vCPUs (AMD EPYC).", "ωB97X-D3(BJ) saddle search and vibrations, and single points in four functionals, in PySCF (23 atoms): 2,601 s on 32 vCPUs (AMD EPYC).", "ωB97X-D3(BJ) relaxation of a complex, its vibrations, and single points in four functionals, in PySCF (23 atoms): 3,839 s on 32 vCPUs (AMD EPYC)."]}